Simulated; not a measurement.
{"material": "Pa-3 CuS₂(100) on C2/m BiSe₂(100)", "family": "metals on semiconductors and insulators", "design": {"substrate": "BiSe2", "film": "CuS2", "fit": 1}, "method": "One abrupt interface between two stoichiometric slabs in vacuum, at 0 K, with the film strained to the substrate. Indices are on the axes of each space group's standard setting. Each crystal was relaxed beforehand in r²SCAN+rVV10 in VASP. The learned potential PET-MAD ranked its faces and endings, and with D3 chose the arrangement, and but for magnetic metals and some other magnets set the film's thinning and inner displacements and each slab's far face, which DFT holds as they are. r²SCAN+rVV10 in our DFT code (PAW, 480 eV, dipole correction) relaxed up to 6 Å on each side of the interface, and the same atoms of each slab alone, for up to three pairs of endings. The values are those of the pair with the highest work of separation less the cost of its two cuts, which is the potential's less what the bare slabs gain in DFT. Band edges are those of the unstrained bulk crystals in HSE06, plus any spin–orbit shift, lined up by the atoms' potentials in each slab's middle, and followed to the interface along any field there. The spin–orbit shifts of BiSe₂ are HSE06's own, on that build. They're how far the whole zone's edges move, against the mean potential, when the coupling is turned on.", "check_against_measurements": {"summary": "The barriers were compared with published measurements on 249 pairs, whatever face was measured and with a pair's two barriers related by its measured gap, and were 0.45 eV off for electrons and 0.53 for holes (root mean square), with the largest misses on wide gaps. Their differences between two substrates under one metal beat predicting none, though for electrons only narrowly without the gaps of over 5 eV, but those between two metals on one substrate didn't: they were 0.44 eV off against 0.38, though 70% of those measured at 0.2 eV or more had the right sign. The works were compared with those of 62 pairs, mostly from liquid drops on ceramics or glass and then raised by 28% (the median by which the solid metals' calculated surface energies exceed their liquids' measured surface tensions), and were 0.76 J/m² too high on average, most of all on nitrides, SiC and diamond, and their differences were worse than predicting none (1.04 against 0.54 J/m²). The dipole is unchecked. Where two metals' barriers were calculated to differ by 0.65 eV or more, the measured difference was typically a third of that, so a ranking of metals is the calculation's, and may not hold in real contacts. The 25 electron barriers that were calculated at 0.6 eV or less, with 1.5 eV or more for holes, were 0.5 eV too low on average. About a fifth of the library was added after this comparison: most of its magnets, ordered alloys and semimetals, every crystal of over 24 atoms, and those with Pr, Nd or a noble gas. Eleven electron barriers with those metals, seven of them Cr's, were then 0.77 eV off, or 0.43 without Cr on BN, which was 2.2 eV too low. Three more were stopped unfinished.", "properties": {"electron barrier": {"bar": "missed, with an error in a change of substrate of 0.63 eV, against a bar of 0.40 and 1.31 for predicting no change", "least_change_taken_as_resolved": "0.65 eV"}, "hole barrier": {"bar": "missed, with an error in a change of substrate of 0.80 eV, against a bar of 0.40 and 1.71 for predicting no change", "least_change_taken_as_resolved": "0.8 eV"}}, "failed": {"a barrier's change between two metals on one substrate": "an error of 0.44 eV, against a bar of 0.40 and 0.38 for predicting no change", "work of separation": "an error in a change of 1.04 J/m², against a bar of 0.45 and 0.54 for predicting no change"}}, "known_limit": "Against measurements of liquid metals on crystals with a gap, this method's works of separation did worse than predicting no change. They are those of ideal, clean faces, and can be many times the measured ones, above all on diamond, SiC and nitrides. Our DFT code often warns that a k-mesh, which is shifted off Γ, lacks the crystal's symmetry. For 107 bulk crystals with that warning, the HSE06 gaps were within 0.1 eV of VASP's. Its effect on the slabs is untested.", "warnings": ["Nothing tests how far the two crystals would react in time, or whether this interface could be grown. Other faces, endings or oxygen contents can give very different values."], "caution": "Some of these results are doubtful; see the notes after them.", "substrate": {"formula": "BiSe2", "space_group": "C2/m", "lattice_lengths_A": [16.756, 4.162, 12.138], "face": "(100)", "cells_in_the_ending": 1, "outer_planes_before_relaxing": "BiSe, Se at 0.7 Å, Bi at 1.3 Å, Se at 1.7 Å", "on_the_relaxed_bare_face": "each element's outermost atom lies at a depth of 0.0 Å for Se and 1.0 Å for Bi", "hse06_gap_eV": 0.7, "r2scan_rvv10_gap_without_spin_orbit_coupling_eV": 1.05, "spin_orbit_coupling_included": true, "bare_ionisation_energy_eV": 5.91, "bare_electron_affinity_eV": 5.2}, "film": {"formula": "CuS2", "space_group": "Pa-3", "lattice_lengths_A": [5.761, 5.761, 5.761], "face": "(100)", "cells_in_the_ending": 1, "outer_planes_before_relaxing": "S₂, Cu₂ at 0.6 Å, S₂ at 1.2 Å, S₂ at 2.9 Å", "on_the_relaxed_bare_face": "each element's outermost atom lies at a depth of 0.0 Å for S and 0.8 Å for Cu", "note": "The lattice lengths are the unstrained crystal's, and the bare levels the strained film's.", "bare_work_function_eV": 5.35}, "fit": "3 cells of CuS₂(100) on 2 of BiSe₂(100), with [011] along [010], in 101.0 Å² and 168 atoms; the film is strained by +2.2% and −0.7% in the plane and −0.5% along its normal", "values": {"electron_barrier_eV": 0.48, "hole_barrier_eV": 0.23, "work_of_separation_J_per_m2": 0.45, "shortest_distance_across_A": 2.44, "interface_dipole_eV": -0.34}, "standard_errors": {}, "definitions": {"electron_barrier_eV": "The substrate's conduction edge less the Fermi level.", "hole_barrier_eV": "The Fermi level less the substrate's valence edge.", "work_of_separation_J_per_m2": "The energy to part the interface into two relaxed slabs, with the film still strained.", "shortest_distance_across_A": "The shortest distance between an atom of the substrate and one of the film.", "interface_dipole_eV": "How far joining raises the film's levels against the substrate's, from where a common vacuum level puts them."}, "search": ["the learned potential PET-MAD, with D3's dispersion, relaxed 32 placings, and has a work of separation of 0.49 J/m² for this one", "BiSe₂ ends, before relaxing and in one cell of its face, in BiSe, Se at 0.7 Å, Bi at 1.3 Å, Se at 1.7 Å", "CuS₂ ends, before relaxing and in one cell of its face, in S₂, Cu₂ at 0.6 Å, S₂ at 1.2 Å, S₂ at 2.9 Å"], "other_endings": [], "bonding": "shortest distance across 2.44 Å (Cu–Se, the film's atom first); contacts within 1.17 times their covalent radii and 0.7 Å of both atoms' shortest: Cu–Se 2.0 per nm² at 2.44–2.47 Å, S–Bi 1.0 per nm² at 2.92 Å, Cu–Bi 1.0 per nm² at 3.08 Å", "structure": {"cell_A": [[-8.324, 0.0, 0.0], [-4.162, -12.138, 0.0], [0.0, 0.0, 50.4]], "symbols": "Se Bi Se Bi Se Se Se Se Bi Se Bi Se Se Bi Se Bi Se Se Se Se Bi Se Bi Se Se Bi Se Bi Se Se Se Se Bi Se Bi Se Se Bi Se Bi Se Se Se Se Bi Se Bi Se Se Bi Se Bi Se Se Se Se Bi Se Bi Se Se Bi Se Bi Se Se Se Se Bi Se Bi Se Se Bi Se Bi Se Se Se Se Bi Se Bi Se Se Bi Se Bi Se Se Se Se Bi Se Bi Se S S Cu Cu S S S S Cu Cu S S S S Cu Cu S S S S Cu Cu S S S S Cu Cu S S S S Cu Cu S S S S Cu Cu S S S S Cu Cu S S S S Cu Cu S S S S Cu Cu S S S S Cu Cu S S S S Cu Cu S S", "substrate_atoms": 96, "positions_from_the_learned_potential_A": [[-8.3, -11.64, 6.52], [-6.77, -7.87, 7.26], [-5.88, -5.54, 7.73], [-6.22, -0.06, 8.31], [-4.15, -2.19, 8.48], [-8.9, -8.07, 9.13], [-4.15, -10.22, 10.12], [-8.31, -3.22, 10.63], [-6.22, -5.24, 11.01], [-6.28, -0.43, 11.71], [-6.24, -9.89, 12.25], [-8.32, -6.96, 12.4], [-6.24, -4.0, 13.48], [-4.16, -1.08, 13.63], [-8.32, -10.55, 14.2], [-8.32, -5.65, 14.79], [-6.24, -7.71, 15.13], [-6.24, -0.87, 15.78], [-6.24, -3.05, 16.75], [-6.24, -8.34, 17.4], [-8.32, -10.41, 17.74], [-4.16, -5.51, 18.33], [-8.32, -2.84, 18.9], [-6.24, -12.05, 19.05], [-8.32, -9.09, 20.14], [-6.24, -6.16, 20.29], [-6.24, -3.5, 20.86], [-6.24, -10.74, 21.45], [-4.16, -0.66, 21.79], [-8.32, -5.96, 22.44], [-4.16, -8.14, 23.41], [-8.32, -1.3, 24.06], [-6.24, -3.36, 24.4], [-6.24, -10.6, 24.99], [-6.24, -7.93, 25.56], [-8.32, -5.0, 25.71], [-6.24, -2.04, 26.79], [-4.16, -11.25, 26.94], [-8.39, -8.58, 27.51], [-8.36, -3.79, 28.17], [-6.22, -5.8, 28.54], [-6.32, -10.96, 29.06], [-7.37, -0.75, 29.89], [-5.57, -6.48, 30.7], [-7.34, -8.71, 30.65], [-4.65, -3.45, 31.09], [-1.54, -0.44, 31.45], [-5.35, -9.74, 32.27], [-4.14, -11.64, 6.52], [-10.93, -7.87, 7.26], [-10.04, -5.54, 7.73], [-2.05, -0.06, 8.31], [-8.31, -2.19, 8.48], [-4.73, -8.07, 9.13], [-8.31, -10.22, 10.12], [-4.15, -3.22, 10.63], [-2.06, -5.24, 11.01], [-2.12, -0.43, 11.71], [-10.41, -9.89, 12.25], [-4.16, -6.96, 12.4], [-2.08, -4.0, 13.48], [-8.32, -1.08, 13.63], [-4.16, -10.55, 14.2], [-4.16, -5.65, 14.79], [-10.41, -7.71, 15.13], [-2.08, -0.87, 15.78], [-2.08, -3.05, 16.75], [-10.41, -8.34, 17.4], [-4.16, -10.41, 17.74], [-8.32, -5.51, 18.33], [-4.16, -2.84, 18.9], [-10.41, -12.05, 19.05], [-4.16, -9.09, 20.14], [-10.41, -6.16, 20.29], [-2.08, -3.5, 20.86], [-10.41, -10.74, 21.45], [-8.32, -0.66, 21.79], [-4.16, -5.96, 22.44], [-8.32, -8.14, 23.41], [-4.16, -1.3, 24.06], [-2.08, -3.36, 24.4], [-10.41, -10.6, 24.99], [-10.41, -7.93, 25.56], [-4.16, -5.0, 25.71], [-2.08, -2.04, 26.79], [-8.32, -11.25, 26.94], [-4.18, -8.55, 27.43], [-4.21, -3.7, 28.1], [-2.03, -5.76, 28.87], [-10.49, -10.9, 29.03], [-3.78, -1.41, 30.18], [-9.61, -6.26, 31.08], [-11.19, -8.65, 31.24], [-8.59, -2.94, 31.78], [-6.28, -1.57, 32.27], [-9.22, -10.4, 32.18], [-9.92, -5.82, 43.88], [-9.03, -2.64, 43.86], [-6.84, -7.89, 43.08], [-7.01, -3.68, 43.08], [-8.16, -5.8, 42.83], [-9.0, -9.0, 42.8], [-2.7, -6.9, 40.91], [-1.84, -3.71, 40.92], [-4.79, -5.72, 40.41], [-8.93, -5.75, 40.42], [-6.86, -4.54, 39.8], [-7.7, -7.76, 39.79], [-9.78, -5.76, 38.13], [-8.94, -2.52, 38.15], [-6.88, -7.75, 37.49], [-6.86, -3.7, 37.54], [-8.09, -5.73, 37.01], [-8.98, -8.96, 36.88], [-2.78, -6.85, 35.11], [-1.87, -3.77, 35.21], [-4.87, -5.67, 34.84], [-8.9, -5.76, 34.83], [-6.85, -4.65, 34.08], [-7.82, -7.69, 34.03], [-5.76, -1.78, 43.88], [-9.03, -10.73, 43.86], [-2.68, -3.84, 43.08], [-7.01, -11.77, 43.08], [-4.0, -1.75, 42.83], [-4.84, -4.96, 42.8], [-6.86, -2.85, 40.91], [-10.17, -11.8, 40.92], [-0.63, -1.67, 40.41], [-4.76, -1.7, 40.42], [-2.7, -0.5, 39.8], [-3.54, -3.71, 39.79], [-5.61, -1.7, 38.15], [-8.98, -10.6, 38.07], [-2.67, -3.74, 37.54], [-6.89, -11.78, 37.51], [-3.91, -1.7, 37.04], [-4.77, -4.87, 37.03], [-6.86, -2.94, 35.19], [-10.25, -11.88, 35.25], [-0.74, -1.73, 34.86], [-4.74, -1.86, 34.91], [-2.79, -0.64, 34.12], [-3.58, -3.8, 34.09], [-5.76, -9.87, 43.88], [-4.86, -6.69, 43.86], [-11.0, -11.93, 43.08], [-2.85, -7.73, 43.08], [-4.0, -9.85, 42.83], [-0.68, -0.91, 42.8], [-6.86, -10.95, 40.91], [-6.0, -7.75, 40.92], [-8.96, -9.76, 40.41], [-4.76, -9.79, 40.42], [-11.02, -8.59, 39.8], [-11.86, -11.8, 39.79], [-5.65, -9.76, 38.08], [-4.77, -6.56, 38.13], [-11.04, -11.82, 37.52], [-2.73, -7.75, 37.48], [-3.99, -9.76, 36.9], [-0.63, -0.85, 37.02], [-6.96, -11.02, 35.18], [-6.11, -7.69, 35.15], [-8.99, -9.75, 34.58], [-4.91, -9.76, 34.71], [-11.1, -8.6, 34.08], [-11.97, -11.94, 34.15]], "relaxed_positions_A": [[-8.3, -11.64, 6.52], [-6.77, -7.87, 7.26], [-5.88, -5.54, 7.73], [-6.22, -0.06, 8.31], [-4.15, -2.19, 8.48], [-8.9, -8.07, 9.13], [-4.15, -10.22, 10.12], [-8.31, -3.22, 10.63], [-6.22, -5.24, 11.01], [-6.28, -0.43, 11.71], [-6.24, -9.89, 12.25], [-8.32, -6.96, 12.4], [-6.24, -4.0, 13.48], [-4.16, -1.08, 13.63], [-8.32, -10.55, 14.2], [-8.32, -5.65, 14.79], [-6.24, -7.71, 15.13], [-6.24, -0.87, 15.78], [-6.24, -3.05, 16.75], [-6.24, -8.34, 17.4], [-8.32, -10.41, 17.74], [-4.16, -5.51, 18.33], [-8.32, -2.84, 18.9], [-6.24, -12.05, 19.05], [-8.32, -9.09, 20.14], [-6.24, -6.16, 20.29], [-6.24, -3.5, 20.86], [-6.24, -10.74, 21.45], [-4.16, -0.66, 21.79], [-8.32, -5.96, 22.44], [-4.16, -8.14, 23.41], [-8.32, -1.3, 24.06], [-6.24, -3.36, 24.4], [-6.24, -10.6, 24.99], [-6.24, -7.93, 25.56], [-8.32, -5.0, 25.71], [-6.24, -2.04, 26.79], [-4.16, -11.25, 26.94], [-8.39, -8.58, 27.52], [-8.36, -3.78, 28.15], [-6.23, -5.79, 28.49], [-6.3, -10.98, 29.06], [-7.36, -0.78, 29.89], [-5.61, -6.51, 30.66], [-7.33, -8.74, 30.6], [-4.6, -3.52, 31.13], [-1.55, -0.44, 31.45], [-5.36, -9.65, 32.33], [-4.14, -11.64, 6.52], [-10.93, -7.87, 7.26], [-10.04, -5.54, 7.73], [-2.05, -0.06, 8.31], [-8.31, -2.19, 8.48], [-4.73, -8.07, 9.13], [-8.31, -10.22, 10.12], [-4.15, -3.22, 10.63], [-2.06, -5.24, 11.01], [-2.12, -0.43, 11.71], [-10.41, -9.89, 12.25], [-4.16, -6.96, 12.4], [-2.08, -4.0, 13.48], [-8.32, -1.08, 13.63], [-4.16, -10.55, 14.2], [-4.16, -5.65, 14.79], [-10.41, -7.71, 15.13], [-2.08, -0.87, 15.78], [-2.08, -3.05, 16.75], [-10.41, -8.34, 17.4], [-4.16, -10.41, 17.74], [-8.32, -5.51, 18.33], [-4.16, -2.84, 18.9], [-10.41, -12.05, 19.05], [-4.16, -9.09, 20.14], [-10.41, -6.16, 20.29], [-2.08, -3.5, 20.86], [-10.41, -10.74, 21.45], [-8.32, -0.66, 21.79], [-4.16, -5.96, 22.44], [-8.32, -8.14, 23.41], [-4.16, -1.3, 24.06], [-2.08, -3.36, 24.4], [-10.41, -10.6, 24.99], [-10.41, -7.93, 25.56], [-4.16, -5.0, 25.71], [-2.08, -2.04, 26.79], [-8.32, -11.25, 26.94], [-4.17, -8.55, 27.44], [-4.22, -3.7, 28.08], [-2.02, -5.76, 28.82], [-10.48, -10.93, 29.06], [-3.81, -1.43, 30.23], [-9.63, -6.33, 31.02], [-11.2, -8.73, 31.19], [-8.7, -2.96, 31.83], [-6.32, -1.7, 32.25], [-9.2, -10.4, 32.24], [-9.92, -5.8, 43.93], [-9.02, -2.62, 43.91], [-6.83, -7.87, 43.13], [-7.0, -3.66, 43.13], [-8.16, -5.78, 42.88], [-9.0, -8.98, 42.85], [-2.69, -6.88, 40.97], [-1.83, -3.69, 40.97], [-4.79, -5.7, 40.46], [-8.92, -5.73, 40.47], [-6.85, -4.52, 39.85], [-7.69, -7.74, 39.85], [-9.77, -5.74, 38.19], [-8.94, -2.5, 38.2], [-6.89, -7.74, 37.54], [-6.86, -3.71, 37.6], [-8.09, -5.74, 37.06], [-9.02, -8.96, 36.89], [-2.77, -6.84, 35.13], [-1.88, -3.75, 35.28], [-4.84, -5.65, 34.87], [-8.92, -5.73, 34.83], [-6.85, -4.64, 34.16], [-7.82, -7.64, 34.09], [-5.75, -1.76, 43.93], [-9.02, -10.71, 43.91], [-2.67, -3.82, 43.13], [-7.0, -11.75, 43.13], [-3.99, -1.73, 42.88], [-4.83, -4.94, 42.85], [-6.85, -2.83, 40.97], [-10.16, -11.78, 40.97], [-0.62, -1.65, 40.46], [-4.76, -1.68, 40.47], [-2.69, -0.48, 39.85], [-3.53, -3.69, 39.85], [-5.6, -1.69, 38.22], [-9.01, -10.59, 38.1], [-2.66, -3.72, 37.6], [-6.91, -11.77, 37.55], [-3.91, -1.7, 37.08], [-4.75, -4.87, 37.08], [-6.88, -2.94, 35.28], [-10.26, -11.92, 35.27], [-0.7, -1.73, 34.86], [-4.77, -1.79, 34.92], [-2.79, -0.63, 34.17], [-3.59, -3.75, 34.15], [-5.75, -9.85, 43.93], [-4.86, -6.67, 43.91], [-10.99, -11.91, 43.13], [-2.84, -7.71, 43.13], [-3.99, -9.83, 42.88], [-0.67, -0.89, 42.85], [-6.85, -10.93, 40.97], [-6.0, -7.73, 40.97], [-8.95, -9.74, 40.46], [-4.76, -9.78, 40.47], [-11.01, -8.57, 39.85], [-11.86, -11.78, 39.85], [-5.67, -9.74, 38.11], [-4.74, -6.55, 38.19], [-11.05, -11.82, 37.55], [-2.73, -7.75, 37.52], [-4.03, -9.75, 36.92], [-0.63, -0.83, 37.07], [-6.96, -11.01, 35.21], [-6.11, -7.67, 35.21], [-8.99, -9.74, 34.6], [-4.89, -9.74, 34.73], [-11.09, -8.6, 34.1], [-11.98, -11.95, 34.17]], "largest_force_eV_per_A": 0.021}, "notes_on_the_results": {"warnings": ["The joined cell has rearranged, moving an atom of Bi in BiSe₂ by 2.3 Å, and another search could end elsewhere.", "Alone, the slab of BiSe₂ has rearranged, moving an atom of Se by 3.0 Å. Its bare levels are that slab's, and the work is measured against it.", "The comparison with measurements had no search of the whole zone, and took every spin–orbit shift from r²SCAN, so it doesn't test how the edges of BiSe₂ are found here."]}, "run_times": ["structure search with the learned potential PET-MAD and D3 (168 atoms): 518 s on 16 vCPUs (AMD EPYC).", "r²SCAN+rVV10 potentials and edges of a bulk crystal in our DFT code (12 atoms): 14 s on 16 vCPUs (AMD EPYC).", "HSE06 band edges of a bulk crystal in our DFT code (12 atoms): 15 s on 16 vCPUs (AMD EPYC).", "r²SCAN+rVV10 relaxation of a slab in our DFT code, 3 runs (72 to 168 atoms): 35 to 560 s each on 16 vCPUs (AMD EPYC).", "r²SCAN+rVV10 single point of a slab in our DFT code (168 atoms): 357 s on 60 vCPUs (Intel Xeon).", "r²SCAN+rVV10 single point of a slab in our DFT code, 2 runs (72 to 96 atoms): 37 to 235 s each on 16 vCPUs (AMD EPYC).", "HSE06 band edges of BiSe₂, at listed points and over the zone, in our DFT code (12 atoms): 23 s on 16 vCPUs (AMD EPYC).", "HSE06 band edges of BiSe₂ over the zone, without and with spin–orbit coupling, each started from r²SCAN, in our DFT code (12 atoms): 514 s on 16 vCPUs (Intel Xeon)."]}